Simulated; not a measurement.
{"formula": "LaSbO3", "space_group": "P2_1/m", "property": "Bader charges", "method": {"name": "r²SCAN+rVV10, with Bader's analysis of the density", "program": "our DFT code", "known_error": "In our tests on over 100 crystals, our DFT code's and VASP's mean charges of an element differed by 0.01 e in the median, and by about 0.3 e at most, in perchlorates, where our DFT code's match a calculation with all the electrons."}, "notes": ["A Bader charge is not an oxidation state: in a salt it's usually smaller, and in an alloy it also counts how the atoms share the space.", "Our own script averages the atoms' charges, and gives any maximum of the density on a bond between two like atoms of a non-metal or metalloid to those atoms.", "The values leave out spin–orbit coupling.", "The remaining notes are on the crystal's structure and ground state.", "The gap in r²SCAN+rVV10 is typically 20 to 30% too narrow, by our tests."], "structure": {"cell": {"a": 4.205, "b": 5.453, "c": 6.91, "beta": 100.34}, "sites": [["La", "2e", 0.2029, 0.25, 0.3489], ["Sb", "2e", 0.3625, 0.25, 0.8578], ["O", "2e", 0.8439, 0.25, 0.8217], ["O", "4f", 0.2943, 0.5025, 0.6511]], "relaxed_in": "r²SCAN+rVV10", "starting_structure": "a guess, made by putting other elements into another crystal's structure, and relaxing or resizing it with learned potentials"}, "values": {"mean_charges_e": {"La": 2.2, "Sb": 1.85, "O": -1.35}, "mean_basin_volumes_Å3": {"La": 18.7, "Sb": 18.0, "O": 13.8}}, "ground_state": {"method": "r²SCAN+rVV10", "program": "our DFT code", "energy_above_hull_meV_per_atom": 73, "magnetic_order": "none"}, "run_times": {"this_property": ["Our DFT code, r²SCAN+rVV10 single point with Bader charges (10 atoms, 270 k-points): 10 s on 16 vCPUs (AMD EPYC)."]}}